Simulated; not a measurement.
{"subject": "Diffusion of Ag in place of Ni, with one Ni vacancy, along the Σ5 (310)[001] symmetric tilt boundary of NiAl (CsCl type)", "series": ["Vacancies, alone or with a guest, diffusing along the Σ5 (310)[001] symmetric tilt boundary of NiAl (CsCl type), in which the moving element changes", "Diffusion of Ag in place of Ni, with one Ni vacancy, along grain boundaries of NiAl (CsCl type), in which the boundary changes"], "method": "Plane-wave PAW r²SCAN, at a cutoff of 480 eV, with no spin–orbit coupling, zero-point energy, tunnelling or entropy. The periodic cell has 168 sites and one defect, 8.6 Å from its images. Its size is fixed, as are the atoms at its second boundary, 13.1 Å away. The perfect crystal's cell has 128 sites, and meshes that are about as dense. A learned potential proposed the defect's forms and the hops between them, some of several atoms at once, within about 4.5 Å of the boundary. An optimiser of ours then relaxed on r²SCAN's forces the forms that might be lowest, and the forms and saddles of the lowest routes, aiming at 0.03 eV/Å, on 5 k-points and with a Gaussian smearing of 0.25 eV. Those runs had no spin. It passed by those of the host's hops that the potential, corrected by the case's DFT results, put about 0.3 eV or more under their route's top. Hops in which atoms pass from site to site in a ring round the cell, or that take an antisite about half its width from the rest of the defect, were left out. Each relaxed hop was traced from end to end, in steps that move no atom by more than about 1 Å, so a short one may have no points but its ends and its top. No frequencies were calculated. Each energy is a single point on 28 k-points, with a search for lower electronic states, extrapolated from a smearing of 0.15 eV. There the program solves a few k-points and interpolates to the rest, and the search's trials take a coarser mesh. The other methods are such single points on r²SCAN's deciding structures, on 28 k-points, scaled to their own volume of NiAl: PBEsol (360 eV, lengths × 0.9993) and RPBE (360 eV, lengths × 1.0186). Lengths, charges and moments are r²SCAN's. A route is a chain of hops that carries Ag on without end, at least partly along the named direction, and its migration barrier is its highest point over that defect's lowest form. A guest and its vacancy or extra atom travel together, within about half the cell's width, so routes on which they part are left out. Of the host's atoms only Ni was sent from site to site, so forms and routes with antisites weren't sought, though any that turned up count. They could raise or lower the barrier. Each migration barrier counts from the lowest state in its own cell, so where the boundary binds the mover it can have a higher one than the crystal and still carry more.", "known_errors": "In random cases without a gap, a second search, twice as hard and on another potential, changed the easiest direction's value by 0.03 eV on average (2% of the mean value), and by over 0.1 eV in 4 of 32, and the other direction's by 0.02 eV on average (1% of the mean value), and by over 0.1 eV in 3 of 32. In tests, mostly of metals' grain boundaries, a new search in a cell of about twice the area changed the easiest direction's value by 0.15 eV on average (8% of the mean value), and by over 0.1 eV in 7 of 12, and the other direction's by 0.13 eV on average (6% of the mean value), and by over 0.1 eV in 3 of 11. One ordered boundary or interface at 0 K isn't a real one, which is more disordered and has many routes. ", "lab_check": "Too few measurements could be compared to pass or fail our migration barriers in conducting compounds. The mean error of r²SCAN was 1.56 eV for 3 loosely measured activation energies of guests in films of TiN (205% of their size, with all of ours too high). Such measurements disagree widely, and a film may have open gaps between its grains.", "clean_boundary": {"method": "r²SCAN", "crystal": "CsCl type", "sigma": 5, "disorientation_deg": 36.87, "energy_J_m2": 1.22, "excess_volume_A": 0.39, "work_of_separation_J_m2": 3.52, "roomiest_hole_radius_A": 2.18, "roomiest_hole_radius_in_the_bulk_A": 1.6, "repeat_in_coincidence_cells": 1, "found_by": "A search of 664 trials on interatomic potentials, ranked by the learned PET-MAD, varied the grains' slide, the boundary's number of atoms and its repeat, at the crystal's composition. r²SCAN relaxed the lowest candidates, and this is the lowest of those that ended soundly, or the simplest that ties with it."}, "doubts": ["At the boundary a lone Ni vacancy's lowest route passes through antisites in r²SCAN. Those weren't sought systematically beside the guest, so the guest's barrier may be too high, and its values don't compare with that vacancy's.", "Some of these results are doubtful; see the notes after them."], "in_the_perfect_crystal": [{"defect": "Ag in place of Ni, with one Ni vacancy", "searched": {"PET-MAD": {"starts": 20, "forms": 5, "paths": 18}, "r²SCAN": {"forms": 4, "paths": 2}}, "forms": [{"form": "A", "Ag": {"neighbours_A": {"Al": [2.57, 2.57, 2.57, 2.59, 2.59, 2.59, 2.61, 2.64], "Ni": [2.85, 2.85, 2.85, 2.9, 2.9, 2.9]}, "next_atom_beyond_those_A": 4.03, "Voronoi_volume_A3": 13.0, "from_the_nearest_Ni_site_A": 0.04, "Bader_charge_e": -1.63}, "emptiest_Ni_site_before_it_was_emptied": {"neighbours_A": {"Al": [2.48, 2.48, 2.48, 2.48, 2.48, 2.48, 2.48, 2.48], "Ni": [2.86, 2.86, 2.86, 2.86, 2.86, 2.86]}, "next_atom_beyond_those_A": 4.05, "Voronoi_volume_A3": 11.7}, "nearest_atom_to_that_site_now_A": 2.28, "Ag_to_that_A": 4.92, "over_the_lowest_form_eV": {"r²SCAN": 0.0}}, {"form": "B", "Ag": {"neighbours_A": {"Al": [2.59, 2.59, 2.59, 2.59, 2.59, 2.59, 2.6, 2.6], "Ni": [2.87, 2.87, 2.87, 2.87, 2.89, 2.89]}, "next_atom_beyond_those_A": 4.03, "Voronoi_volume_A3": 13.0, "from_the_nearest_Ni_site_A": 0.02, "Bader_charge_e": -1.6}, "emptiest_Ni_site_before_it_was_emptied": {"neighbours_A": {"Al": [2.48, 2.48, 2.48, 2.48, 2.48, 2.48, 2.48, 2.48], "Ni": [2.86, 2.86, 2.86, 2.86, 2.86, 2.86]}, "next_atom_beyond_those_A": 4.05, "Voronoi_volume_A3": 11.7}, "nearest_atom_to_that_site_now_A": 2.37, "Ag_to_that_A": 4.03, "over_the_lowest_form_eV": {"r²SCAN": 0.02}}, {"form": "C", "Ag": {"neighbours_A": {"Al": [2.58, 2.58, 2.58, 2.59, 2.59, 2.59, 2.59, 2.59], "Ni": [2.85, 2.85, 2.85, 2.85, 2.86]}, "next_atom_beyond_those_A": 4.05, "Voronoi_volume_A3": 13.1, "from_the_nearest_Ni_site_A": 0.01, "Bader_charge_e": -1.87}, "emptiest_Ni_site_before_it_was_emptied": {"neighbours_A": {"Al": [2.48, 2.48, 2.48, 2.48, 2.48, 2.48, 2.48, 2.48], "Ni": [2.86, 2.86, 2.86, 2.86, 2.86, 2.86]}, "next_atom_beyond_those_A": 4.05, "Voronoi_volume_A3": 11.7}, "nearest_atom_to_that_site_now_A": 2.43, "Ag_to_that_A": 2.87, "over_the_lowest_form_eV": {"r²SCAN": 0.07}}], "main_hops": [{"hop": 1, "between_forms": ["C", "C"], "atoms_that_move_A": [["Ag", 2.89]], "Ag_at_the_top": {"neighbours_A": {"Al": [2.39, 2.39, 2.39, 2.39]}, "next_atom_beyond_those_A": 3.19, "Voronoi_volume_A3": 16.6}, "top_over_its_two_ends_eV": {"r²SCAN": [1.97, 1.97]}, "top_over_the_lowest_form_eV": {"r²SCAN": 2.05}}, {"hop": 2, "between_forms": ["B", "C"], "atoms_that_move_A": [["Ni", 2.96]], "Ni_at_the_top": {"neighbours_A": {"Al": [2.21, 2.22, 2.3, 2.32]}, "next_atom_beyond_those_A": 2.91, "Voronoi_volume_A3": 15.3}, "top_over_its_two_ends_eV": {"r²SCAN": [2.71, 2.66]}, "top_over_the_lowest_form_eV": {"r²SCAN": 2.73}}], "lowest_route_in_any_direction": {"hops_in_a_repeat": 5, "repeat_A": 2.86, "highest_hop": 2, "migration_barrier_eV": {"r²SCAN": 2.73, "PBEsol": 2.59, "RPBE": 2.33}}}], "at_the_boundary": [{"defect": "Ag in place of Ni, with one Ni vacancy", "searched": {"PET-MAD": {"starts": 91, "forms": 109, "paths": 328}, "r²SCAN": {"forms": 21, "paths": 14, "further_tops_looked_at": 2}}, "forms": [{"form": "A", "Ag": {"height_A": 0.01, "neighbours_A": {"Al": [2.68, 2.68, 2.81, 2.81, 2.82, 2.82], "Ni": [2.7]}, "next_atom_beyond_those_A": 3.11, "Voronoi_volume_A3": 17.4, "from_the_nearest_Ni_site_A": 1.21}, "emptiest_Ni_site_before_it_was_emptied": {"height_A": 1.18, "neighbours_A": {"Ni": [2.36, 2.74, 2.75, 2.86, 2.86], "Al": [2.41, 2.41, 2.44, 2.44, 2.59, 2.59]}, "next_atom_beyond_those_A": 3.1, "Voronoi_volume_A3": 12.6}, "nearest_atom_to_that_site_now_A": 1.22, "Ag_to_that_A": 1.22, "over_the_lowest_form_eV": {"r²SCAN": 0.0}}, {"form": "B", "Ag": {"height_A": 1.02, "neighbours_A": {"Ni": [2.42, 2.85, 2.86, 2.87, 2.88, 2.91], "Al": [2.55, 2.56, 2.6, 2.62, 2.77, 2.77]}, "next_atom_beyond_those_A": 3.48, "Voronoi_volume_A3": 14.3, "from_the_nearest_Ni_site_A": 0.25}, "emptiest_Ni_site_before_it_was_emptied": {"height_A": 1.18, "neighbours_A": {"Ni": [2.36, 2.74, 2.75, 2.86, 2.86], "Al": [2.41, 2.41, 2.44, 2.44, 2.59, 2.59]}, "next_atom_beyond_those_A": 3.1, "Voronoi_volume_A3": 12.6}, "nearest_atom_to_that_site_now_A": 2.2, "Ag_to_that_A": 3.62, "over_the_lowest_form_eV": {"r²SCAN": 0.87}}, {"form": "C", "Ag": {"height_A": 1.06, "neighbours_A": {"Ni": [2.43, 2.85, 2.86, 2.89, 2.89, 2.91], "Al": [2.56, 2.56, 2.62, 2.62, 2.77, 2.78]}, "next_atom_beyond_those_A": 3.56, "Voronoi_volume_A3": 14.5, "from_the_nearest_Ni_site_A": 0.24}, "emptiest_Ni_site_before_it_was_emptied": {"height_A": 3.73, "neighbours_A": {"Al": [2.47, 2.47, 2.49, 2.49, 2.51, 2.51, 2.52, 2.52], "Ni": [2.74, 2.76, 2.86, 2.86, 2.91, 2.94]}, "next_atom_beyond_those_A": 3.96, "Voronoi_volume_A3": 11.9}, "nearest_atom_to_that_site_now_A": 2.28, "Ag_to_that_A": 3.98, "over_the_lowest_form_eV": {"r²SCAN": 0.9}}, {"form": "D", "Ag": {"height_A": 2.4, "neighbours_A": {"Al": [2.39, 2.61, 2.61, 2.71, 2.8], "Ni": [2.51, 2.55, 2.68, 2.69, 2.8]}, "next_atom_beyond_those_A": 3.16, "Voronoi_volume_A3": 14.6, "from_the_nearest_Ni_site_A": 1.95}, "antisites": ["Ag on Al, 2.5 Å from the empty site"], "atoms_between_sites": ["Al"], "element_of_the_empty_site": "Ni", "emptiest_Ni_site_before_it_was_emptied": {"height_A": 1.18, "neighbours_A": {"Ni": [2.36, 2.74, 2.75, 2.86, 2.86], "Al": [2.41, 2.41, 2.44, 2.44, 2.59, 2.59]}, "next_atom_beyond_those_A": 3.1, "Voronoi_volume_A3": 12.6}, "nearest_atom_to_that_site_now_A": 1.53, "Ag_to_that_A": 2.87, "host_atoms_well_off_their_sites": 1, "over_the_lowest_form_eV": {"r²SCAN": 1.57}}, {"form": "E", "Ag": {"height_A": 2.88, "neighbours_A": {"Al": [2.54, 2.54, 2.57, 2.57, 2.63, 2.63, 2.64, 2.64], "Ni": [2.75, 2.86, 2.86, 2.95, 2.95]}, "next_atom_beyond_those_A": 3.92, "Voronoi_volume_A3": 13.3, "from_the_nearest_Ni_site_A": 0.12}, "emptiest_Ni_site_before_it_was_emptied": {"height_A": 2.01, "neighbours_A": {"Al": [2.45, 2.45, 2.46, 2.46, 2.52, 2.52, 2.6, 2.6], "Ni": [2.75, 2.85, 2.86, 2.86, 2.96]}, "next_atom_beyond_those_A": 3.97, "Voronoi_volume_A3": 12.3}, "nearest_atom_to_that_site_now_A": 2.33, "Ag_to_that_A": 3.02, "over_the_lowest_form_eV": {"r²SCAN": 1.71}}, {"form": "F", "Ag": {"height_A": 2.87, "neighbours_A": {"Al": [2.54, 2.54, 2.58, 2.58, 2.63, 2.64, 2.64, 2.65], "Ni": [2.73, 2.86, 2.86, 2.95, 2.96]}, "next_atom_beyond_those_A": 3.93, "Voronoi_volume_A3": 13.4, "from_the_nearest_Ni_site_A": 0.12}, "emptiest_Ni_site_before_it_was_emptied": {"height_A": 0.0, "neighbours_A": {"Al": [2.55, 2.55, 2.55, 2.55, 2.56, 2.56, 2.56, 2.56], "Ni": [2.86, 2.86, 3.06, 3.06, 3.1, 3.1]}, "next_atom_beyond_those_A": 4.09, "Voronoi_volume_A3": 13.4}, "nearest_atom_to_that_site_now_A": 2.48, "Ag_to_that_A": 2.95, "over_the_lowest_form_eV": {"r²SCAN": 1.89}}], "main_hops": [{"hop": 1, "between_forms": ["A", "B"], "atoms_that_move_A": [["Ni", 2.96], ["Ag", 1.02]], "Ag_at_the_top": {"height_A": 0.67, "neighbours_A": {"Ni": [2.45, 2.73, 2.81, 3.1, 3.14, 3.18, 3.18], "Al": [2.53, 2.61, 2.69, 2.73, 2.9, 2.9, 3.12]}, "next_atom_beyond_those_A": 3.57, "Voronoi_volume_A3": 15.1}, "top_over_its_two_ends_eV": {"r²SCAN": [2.16, 1.29]}, "top_over_the_lowest_form_eV": {"r²SCAN": 2.16}}, {"hop": 2, "between_forms": ["C", "D"], "atoms_that_move_A": [["Ag", 2.78], ["Al", 2.11]], "Ag_at_the_top": {"height_A": 1.76, "neighbours_A": {"Al": [2.32, 2.44, 2.53, 2.98], "Ni": [2.44, 2.72, 2.81, 2.82, 2.97]}, "next_atom_beyond_those_A": 3.42, "Voronoi_volume_A3": 16.0}, "top_over_its_two_ends_eV": {"r²SCAN": [2.68, 2.01]}, "top_over_the_lowest_form_eV": {"r²SCAN": 3.58}}, {"hop": 3, "between_forms": ["one that isn't listed", "one that isn't listed"], "atoms_that_move_A": [["Ni", 4.03]], "Ni_at_the_top": {"height_A": 0.01, "neighbours_A": {"Al": [2.18, 2.18, 2.2, 2.2]}, "next_atom_beyond_those_A": 2.57, "Voronoi_volume_A3": 14.1}, "top_over_the_lowest_form_eV": {"r²SCAN": 3.94}}, {"hop": 4, "between_forms": ["one that isn't listed", "E"], "atoms_that_move_A": [["Ni", 2.98]], "Ni_at_the_top": {"height_A": 1.68, "neighbours_A": {"Al": [2.21, 2.25, 2.27, 2.44], "Ni": [2.66, 2.67]}, "next_atom_beyond_those_A": 3.32, "Voronoi_volume_A3": 15.6}, "top_over_the_lowest_form_eV": {"r²SCAN": 3.98}}, {"hop": 5, "between_forms": ["E", "F"], "atoms_that_move_A": [["Ni", 3.95]], "Ni_at_the_top": {"height_A": 0.0, "neighbours_A": {"Al": [2.19, 2.19, 2.2, 2.2]}, "next_atom_beyond_those_A": 2.6, "Voronoi_volume_A3": 14.4}, "top_over_its_two_ends_eV": {"r²SCAN": [2.3, 2.12]}, "top_over_the_lowest_form_eV": {"r²SCAN": 4.01}}], "lowest_route_along_[001]": {"hops_in_a_repeat": 5, "repeat_A": {"[001]": 2.86, "[1-30]": 0.0}, "highest_hop": 1, "migration_barrier_eV": {"r²SCAN": 2.16, "PBEsol": 2.09, "RPBE": 1.9}}, "lowest_route_along_[1-30]": {"hops_in_a_repeat": 26, "repeat_A": {"[001]": 2.86, "[1-30]": 9.06}, "highest_hop": 5, "migration_barrier_eV": {"r²SCAN": 4.01, "PBEsol": 3.92, "RPBE": 3.63}}}], "result": {"in the perfect crystal": {"migration_barrier_eV": {"r²SCAN": 2.73, "PBEsol": 2.59, "RPBE": 2.33}}, "along [001]": {"migration_barrier_eV": {"r²SCAN": 2.16, "PBEsol": 2.09, "RPBE": 1.9}}, "along [1-30]": {"migration_barrier_eV": {"r²SCAN": 4.01, "PBEsol": 3.92, "RPBE": 3.63}}, "segregation_energy_eV_negative_if_bound": {"r²SCAN": -1.57, "PBEsol": -1.49, "RPBE": -1.44}, "easiest_top_over_the_lowest_state_in_the_perfect_crystal_eV": {"r²SCAN": 0.59, "PBEsol": 0.59, "RPBE": 0.46}, "easiest_direction_less_the_perfect_crystal_eV": {"r²SCAN": -0.57, "PBEsol": -0.5, "RPBE": -0.43}, "agreement": "The methods agree on the sign. In r²SCAN, PBEsol and RPBE the migration barrier is lower along the boundary. They span 0.14 eV, or 25% of the largest.", "with_the_segregation_energy_counted": {"about": "That difference plus the segregation energy is the change in the activation energy of the flux that this defect carries, while it's dilute and in equilibrium with the perfect crystal. A strongly bound one soon fills its sites, and then gains less. Another defect may carry more.", "easiest_direction_less_the_perfect_crystal_eV": {"r²SCAN": -2.14, "PBEsol": -2.0, "RPBE": -1.87}, "agreement": "The methods agree on the sign. In r²SCAN, PBEsol and RPBE that flux has a lower activation energy along the boundary. They span 0.27 eV, or 13% of the largest."}, "log10_rates": {"about": "The common logarithm of (kT/h) exp(−E/kT), per second, with that migration barrier as E. The prefactor is assumed, and entropies and correlation are left out, so it may be off by a few powers of ten. It's for a defect that is already there.", "at_100_C": {"easiest direction": {"r²SCAN": -16.3, "PBEsol": -15.3, "RPBE": -12.8, "spread": 3.5}, "perfect crystal": {"r²SCAN": -24.0, "PBEsol": -22.1, "RPBE": -18.6, "spread": 5.4}}, "at_400_C": {"easiest direction": {"r²SCAN": -3.0, "PBEsol": -2.5, "RPBE": -1.1, "spread": 1.9}, "perfect crystal": {"r²SCAN": -7.3, "PBEsol": -6.2, "RPBE": -4.3, "spread": 3.0}}}}, "structures": {"of": "Ag in place of Ni, with one Ni vacancy, at the boundary, relaxed in r²SCAN", "cell_A": [[8.5913, 0.0, 0.0], [0.0, 9.056, 0.0], [0.0, 0.0, 26.1439]], "boundary_at_z_A": 13.07, "symbols": "Al Al Al Al Al Al Al Al Al Al Al Al Al Al Al Ni Ni Ni Ni Ni Ni Ni Ni Ni Al Al Al Al Al Al Al Al Al Al Al Al Al Al Al Al Al Al Al Al Al Al Al Al Al Al Al Al Al Al Al Al Al Al Al Al Al Al Al Al Al Al Al Al Al Al Al Al Al Al Al Al Al Al Al Al Al Al Al Al Al Al Al Al Al Al Al Al Al Ni Ni Ni Ni Ni Ni Ni Ni Ni Ni Ni Ni Ni Ni Ni Ni Ni Ni Ni Ni Ni Ni Ni Ni Ni Ni Ni Ni Ni Ni Ni Ni Ni Ni Ni Ni Ni Ni Ni Ni Ni Ni Ni Ni Ni Ni Ni Ni Ni Ni Ni Ni Ni Ni Ni Ni Ni Ni Ni Ni Ni Ni Ni Ni Ni Ni Ni Ni Ni Ni Ni Ni Ni Ag", "lowest_form_A": [[1.43, 5.4, 0.0], [1.43, 2.71, 1.27], [1.43, 0.0, 1.85], [1.43, 0.0, 24.29], [1.43, 2.71, 24.87], [4.3, 5.4, 0.0], [4.3, 2.71, 1.27], [4.3, 0.0, 1.85], [4.3, 0.0, 24.29], [4.3, 2.71, 24.87], [7.16, 5.4, 0.0], [7.16, 2.71, 1.27], [7.16, 0.0, 1.85], [7.16, 0.0, 24.29], [7.16, 2.71, 24.87], [0.0, 1.01, 0.0], [0.0, 7.2, 1.18], [0.0, 7.2, 24.96], [2.86, 1.01, 0.0], [2.86, 7.2, 1.18], [2.86, 7.2, 24.96], [5.73, 1.01, 0.0], [5.73, 7.2, 1.18], [5.73, 7.2, 24.96], [1.43, 6.34, 2.92], [1.43, 3.62, 3.86], [1.44, 0.89, 4.74], [1.44, 7.26, 5.59], [1.43, 4.52, 6.56], [1.44, 1.79, 7.49], [1.44, 8.16, 8.33], [1.43, 5.44, 9.22], [1.4, 2.69, 10.23], [1.43, 9.06, 11.22], [1.45, 6.35, 11.79], [1.5, 3.8, 13.08], [1.46, 6.36, 14.35], [1.43, 9.06, 14.93], [1.4, 2.69, 15.92], [1.43, 5.44, 16.93], [1.44, 8.16, 17.82], [1.44, 1.79, 18.66], [1.43, 4.52, 19.59], [1.44, 7.27, 20.55], [1.44, 0.9, 21.4], [1.43, 3.62, 22.29], [1.43, 6.34, 23.23], [4.3, 6.34, 2.92], [4.3, 3.62, 3.86], [4.3, 0.89, 4.74], [4.3, 7.27, 5.59], [4.3, 4.52, 6.55], [4.3, 1.79, 7.5], [4.3, 8.18, 8.34], [4.3, 5.43, 9.22], [4.3, 2.71, 10.17], [4.3, 9.05, 11.21], [4.3, 6.35, 11.8], [4.3, 3.68, 13.07], [4.3, 6.35, 14.35], [4.3, 9.06, 14.93], [4.3, 2.72, 15.98], [4.3, 5.43, 16.92], [4.3, 8.18, 17.81], [4.3, 1.79, 18.65], [4.3, 4.52, 19.6], [4.3, 7.27, 20.56], [4.3, 0.89, 21.4], [4.3, 3.62, 22.29], [4.3, 6.34, 23.23], [7.16, 6.34, 2.92], [7.16, 3.62, 3.86], [7.16, 0.89, 4.74], [7.16, 7.26, 5.59], [7.17, 4.52, 6.55], [7.16, 1.79, 7.49], [7.16, 8.16, 8.33], [7.16, 5.44, 9.22], [7.2, 2.69, 10.23], [7.17, 9.06, 11.22], [7.14, 6.35, 11.8], [7.1, 3.8, 13.08], [7.14, 6.36, 14.35], [7.17, 9.06, 14.92], [7.2, 2.69, 15.92], [7.16, 5.44, 16.93], [7.16, 8.16, 17.82], [7.16, 1.79, 18.66], [7.17, 4.52, 19.59], [7.16, 7.27, 20.55], [7.16, 0.9, 21.4], [7.16, 3.62, 22.29], [7.16, 6.34, 23.22], [0.0, 4.57, 2.01], [0.0, 1.77, 2.97], [0.0, 8.18, 3.75], [0.0, 5.44, 4.74], [0.0, 2.7, 5.69], [0.0, 0.0, 6.53], [0.0, 6.36, 7.39], [0.0, 3.58, 8.4], [0.0, 0.86, 9.3], [0.0, 7.31, 10.12], [0.0, 4.52, 11.04], [0.0, 7.94, 13.07], [0.0, 4.53, 15.11], [0.0, 7.31, 16.03], [0.0, 0.86, 16.84], [0.0, 3.59, 17.75], [0.0, 6.36, 18.75], [0.0, 0.0, 19.61], [0.0, 2.7, 20.45], [0.0, 5.44, 21.41], [0.0, 8.18, 22.4], [0.0, 1.77, 23.18], [0.0, 4.57, 24.13], [2.86, 4.57, 2.01], [2.86, 1.77, 2.97], [2.87, 8.18, 3.74], [2.86, 5.44, 4.74], [2.87, 2.7, 5.69], [2.87, 0.0, 6.54], [2.87, 6.36, 7.39], [2.86, 3.61, 8.37], [2.84, 0.89, 9.36], [2.88, 7.29, 10.1], [2.86, 4.48, 11.05], [2.88, 1.86, 11.91], [2.87, 8.07, 13.07], [2.88, 1.86, 14.24], [2.86, 4.48, 15.09], [2.88, 7.29, 16.05], [2.84, 0.89, 16.78], [2.86, 3.61, 17.78], [2.87, 6.36, 18.75], [2.87, 0.0, 19.61], [2.87, 2.7, 20.46], [2.86, 5.44, 21.41], [2.87, 8.18, 22.41], [2.86, 1.77, 23.18], [2.86, 4.57, 24.13], [5.73, 4.57, 2.01], [5.73, 1.77, 2.97], [5.73, 8.17, 3.74], [5.73, 5.44, 4.74], [5.73, 2.7, 5.69], [5.72, 0.0, 6.54], [5.73, 6.36, 7.39], [5.74, 3.61, 8.37], [5.75, 0.89, 9.36], [5.72, 7.29, 10.1], [5.74, 4.48, 11.05], [5.72, 1.86, 11.91], [5.72, 8.07, 13.07], [5.72, 1.86, 14.24], [5.74, 4.48, 15.09], [5.72, 7.29, 16.05], [5.75, 0.89, 16.78], [5.74, 3.61, 17.78], [5.73, 6.36, 18.75], [5.73, 0.0, 19.61], [5.73, 2.7, 20.46], [5.73, 5.44, 21.41], [5.73, 8.18, 22.41], [5.73, 1.77, 23.18], [5.73, 4.57, 24.13], [0.01, 1.58, 13.07]], "top_of_the_easiest_route_A": [[1.43, 5.4, 0.0], [1.43, 2.71, 1.27], [1.43, 0.0, 1.85], [1.43, 0.0, 24.29], [1.43, 2.71, 24.87], [4.3, 5.4, 0.0], [4.3, 2.71, 1.27], [4.3, 0.0, 1.85], [4.3, 0.0, 24.29], [4.3, 2.71, 24.87], [7.16, 5.4, 0.0], [7.16, 2.71, 1.27], [7.16, 0.0, 1.85], [7.16, 0.0, 24.29], [7.16, 2.71, 24.87], [0.0, 1.01, 0.0], [0.0, 7.2, 1.18], [0.0, 7.2, 24.96], [2.86, 1.01, 0.0], [2.86, 7.2, 1.18], [2.86, 7.2, 24.96], [5.73, 1.01, 0.0], [5.73, 7.2, 1.18], [5.73, 7.2, 24.96], [1.42, 6.33, 2.91], [1.42, 3.61, 3.85], [1.42, 0.88, 4.72], [1.41, 7.24, 5.57], [1.41, 4.49, 6.55], [1.41, 1.75, 7.48], [1.41, 8.13, 8.31], [1.41, 5.4, 9.2], [1.4, 2.65, 10.26], [1.44, 9.0, 11.2], [1.41, 6.33, 11.76], [1.46, 3.88, 12.98], [1.47, 6.33, 14.32], [1.49, 8.89, 14.93], [1.5, 2.87, 16.28], [1.46, 5.49, 16.95], [1.46, 8.17, 17.8], [1.46, 1.8, 18.7], [1.46, 4.55, 19.61], [1.45, 7.28, 20.55], [1.45, 0.91, 21.4], [1.45, 3.63, 22.29], [1.44, 6.35, 23.23], [4.29, 6.33, 2.91], [4.28, 3.61, 3.85], [4.28, 0.88, 4.73], [4.28, 7.24, 5.58], [4.27, 4.49, 6.54], [4.26, 1.76, 7.48], [4.26, 8.14, 8.3], [4.26, 5.39, 9.19], [4.23, 2.66, 10.2], [4.25, 9.02, 11.21], [4.28, 6.31, 11.78], [4.28, 3.65, 13.07], [4.34, 6.35, 14.33], [4.29, 9.12, 14.84], [4.28, 2.71, 15.93], [4.36, 5.46, 16.92], [4.33, 8.2, 17.78], [4.33, 1.79, 18.63], [4.36, 4.56, 19.63], [4.32, 7.28, 20.56], [4.31, 0.9, 21.4], [4.31, 3.63, 22.29], [4.3, 6.35, 23.24], [7.15, 6.33, 2.92], [7.15, 3.61, 3.86], [7.14, 0.88, 4.73], [7.14, 7.24, 5.58], [7.14, 4.49, 6.55], [7.14, 1.75, 7.48], [7.13, 8.14, 8.31], [7.13, 5.4, 9.19], [7.12, 2.66, 10.17], [7.05, 8.94, 11.09], [7.11, 6.32, 11.77], [7.08, 3.83, 13.07], [7.18, 6.35, 14.33], [7.26, 9.11, 14.86], [7.28, 2.7, 15.9], [7.17, 5.46, 16.91], [7.19, 8.2, 17.77], [7.19, 1.79, 18.62], [7.16, 4.56, 19.62], [7.18, 7.29, 20.56], [7.18, 0.9, 21.4], [7.17, 3.63, 22.29], [7.17, 6.35, 23.24], [-0.01, 4.57, 2.01], [-0.01, 1.76, 2.96], [-0.01, 8.16, 3.74], [-0.02, 5.42, 4.73], [-0.02, 2.67, 5.68], [-0.02, -0.03, 6.5], [-0.02, 6.33, 7.37], [-0.02, 3.54, 8.4], [-0.01, 0.84, 9.33], [-0.02, 7.27, 10.09], [-0.05, 4.48, 11.0], [-0.01, 7.96, 13.02], [0.07, 4.51, 15.1], [0.01, 7.28, 16.02], [0.1, 0.89, 16.75], [-0.05, 3.68, 17.85], [0.0, 6.38, 18.75], [0.02, 0.0, 19.6], [0.0, 2.72, 20.46], [0.01, 5.45, 21.42], [0.01, 8.18, 22.4], [0.01, 1.78, 23.17], [0.01, 4.57, 24.14], [2.86, 4.57, 2.01], [2.86, 1.76, 2.96], [2.86, 8.16, 3.73], [2.85, 5.42, 4.73], [2.84, 2.67, 5.68], [2.83, -0.03, 6.5], [2.84, 6.33, 7.37], [2.83, 3.55, 8.38], [2.81, 0.85, 9.34], [2.86, 7.25, 10.07], [2.84, 4.45, 11.03], [2.82, 1.81, 12.13], [2.88, 7.99, 13.03], [1.22, 1.99, 14.32], [2.89, 4.51, 15.11], [2.93, 7.28, 16.02], [2.87, 0.88, 16.76], [2.99, 3.68, 17.86], [2.91, 6.38, 18.75], [2.89, 0.0, 19.6], [2.91, 2.72, 20.46], [2.88, 5.46, 21.42], [2.87, 8.18, 22.4], [2.87, 1.78, 23.17], [2.87, 4.57, 24.14], [5.72, 4.57, 2.02], [5.72, 1.76, 2.96], [5.72, 8.16, 3.73], [5.71, 5.42, 4.74], [5.71, 2.68, 5.68], [5.71, -0.02, 6.52], [5.7, 6.32, 7.38], [5.69, 3.56, 8.36], [5.67, 0.86, 9.31], [5.67, 7.23, 10.04], [5.69, 4.46, 11.02], [5.65, 1.8, 11.89], [5.74, 8.1, 13.08], [5.78, 1.89, 14.22], [5.74, 4.45, 15.08], [5.76, 7.33, 16.0], [5.76, 0.92, 16.71], [5.77, 3.62, 17.77], [5.76, 6.41, 18.75], [5.76, 0.02, 19.59], [5.75, 2.69, 20.45], [5.75, 5.46, 21.44], [5.74, 8.18, 22.41], [5.74, 1.77, 23.18], [5.73, 4.57, 24.14], [-0.27, 1.63, 12.4]]}, "notes_on_the_results": {"doubts": ["For Ag in place of Ni, with one Ni vacancy, at the boundary: its route along [1-30] passes a form with an atom on another element's site, and such routes weren't sought systematically."]}, "run_times": ["search for forms and paths on the learned potential PET-MAD (167 atoms): 3,156 s on 16 vCPUs (AMD EPYC).", "r²SCAN relaxations of forms, paths and saddles in the DFT code, 11 runs (167 atoms): 11 to 89 s each on one H100.", "force constants on the learned potential PET-MAD, from which DFT's optimiser starts, 9 runs (167 atoms): 58 to 176 s each on 8 vCPUs (AMD EPYC, Intel Xeon).", "search for forms and paths on the learned potential PET-MAD, 8 runs (127 to 167 atoms): 3 to 759 s each on 8 vCPUs (AMD EPYC, Intel Xeon).", "r²SCAN single point, with a search for lower electronic states, in the DFT code, 16 runs (127 to 167 atoms): 34 to 57 s each on one H100.", "PBEsol stresses of the perfect crystal, for its lattice, in the DFT code (2 atoms): 5 s on 16 vCPUs (AMD EPYC).", "PBEsol single point, with a search for lower electronic states, in the DFT code, 7 runs (127 to 167 atoms): 18 to 23 s each on one H100.", "RPBE stresses of the perfect crystal, for its lattice, in the DFT code (2 atoms): 7 s on 16 vCPUs (AMD EPYC).", "RPBE single point, with a search for lower electronic states, in the DFT code, 8 runs (127 to 167 atoms): 18 to 29 s each on one H100.", "r²SCAN single point, with a search for lower electronic states, in the DFT code, 2 runs (128 to 168 atoms): 32 to 44 s each on one H200.", "PBEsol single point, with a search for lower electronic states, in the DFT code, 2 runs (128 to 168 atoms): 24 to 25 s each on one H200.", "RPBE single point, with a search for lower electronic states, in the DFT code (168 atoms): 22 s on one H200.", "r²SCAN relaxations of forms, paths and saddles in the DFT code, 5 runs (127 atoms): 235 to 752 s each on 8 vCPUs (AMD EPYC 9755)."]}